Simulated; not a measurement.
{"series": "Competing phases: perovskite SrTiO₃ with 4 M for Sr and 4 Al for Ti in 8 formula units, with its cations in a quasi-random order, stress-free", "what_changes": "M", "about": "These values are gathered from the members' own records, and the series may have further members that aren't given here. A pair of members is compared in the methods that have both. The methods disagree on it if two put it in opposite orders, each by more than any stated margin, and it's otherwise too close to tell if one is within that margin. Signs are counted likewise. A percentage is null where the mean size is within the margin. Agreement between methods doesn't show that they're right.", "quantities": [{"quantity": "its energy over the compounds into which it could split, in meV per formula unit", "methods_and_checks": ["DFT in VASP at 0 K, in small ordered cells, from structures that the learned potential PET-MAD proposed. Each functional has its own relaxations, but for HSE06, which is on the r²SCAN+rVV10 structures. For such cells it has no check against measurements. A doped cell is one arrangement in one shape of cell, either of which can decide the sign of a change."], "members": [{"member": "La", "note": "As the cell repeats, its added La and Al atoms form an endless network of sites under 4 Å apart.", "r²SCAN+rVV10": 65.3, "PBEsol": 50.0, "LDA": 47.5, "HSE06": 63.1}, {"member": "Nd", "note": "As the cell repeats, its added Nd and Al atoms form an endless network of sites under 4 Å apart. ", "r²SCAN+rVV10": 99.8, "PBEsol": 81.8, "LDA": 76.8, "HSE06": 106.9}, {"member": "Y", "note": "As the cell repeats, its added Y and Al atoms form an endless network of sites under 4 Å apart.", "r²SCAN+rVV10": 219.6, "PBEsol": 200.7, "LDA": 192.1, "HSE06": 233.4}], "agreement": {"margin": 1.5, "all methods": {"on_each_member's_sign": {"agree": 3, "disagree": 0}, "on_each_pair's_order": {"agree": 3, "disagree": 0}}, "PBEsol against r²SCAN+rVV10": {"on_each_member's_sign": {"agree": 3, "disagree": 0}, "on_each_pair's_order": {"agree": 3, "disagree": 0}, "mean_difference": -17.4, "mean_absolute_difference_as_percent_of_the_mean_size": 13.6, "mean_absolute_difference_in_changes_between_members_as_percent_of_their_mean_size": 2.3}, "LDA against r²SCAN+rVV10": {"on_each_member's_sign": {"agree": 3, "disagree": 0}, "on_each_pair's_order": {"agree": 3, "disagree": 0}, "mean_difference": -22.8, "mean_absolute_difference_as_percent_of_the_mean_size": 17.8, "mean_absolute_difference_in_changes_between_members_as_percent_of_their_mean_size": 6.3}, "HSE06 against r²SCAN+rVV10": {"on_each_member's_sign": {"agree": 3, "disagree": 0}, "on_each_pair's_order": {"agree": 3, "disagree": 0}, "mean_difference": 6.23, "mean_absolute_difference_as_percent_of_the_mean_size": 6.0, "mean_absolute_difference_in_changes_between_members_as_percent_of_their_mean_size": 10.4}}}]}